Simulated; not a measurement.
{"formula": "Zr4AlSn", "space_group": "I422", "property": "plasma frequency and Fermi velocity", "method": {"name": "r²SCAN", "program": "The DFT code and BoltzTraP2 26.3.1", "known_error": "In our tests on 28 metals, its plasma frequencies missed the measured ones by 13% in the median and were mostly too high, most of all in the magnets Fe and FeSn, at 1.7 and 2.6 times the measured."}, "notes": ["BoltzTraP2 interpolated the bands from 405 irreducible k-points. The sums over the Fermi surface are at 300 K, without spin–orbit coupling. The plasma frequency is Drude's, unscreened. All electrons are taken to have one mean free path λ, which isn't calculated. Correlations that make electrons heavier are left out."], "structure": {"cell": {"a": 6.895, "c": 5.542}, "sites": [["Zr", "8j", 0.1506, 0.6506, 0.25], ["Al", "2a", 0, 0, 0], ["Sn", "2b", 0, 0, 0.5]], "relaxed_in": "r²SCAN", "starting_structure": "a guess, made by putting other elements into a structure that a learned potential had relaxed, and scaling its cell"}, "values": {"plasma_frequency_eV": 2.99, "rms_fermi_velocity_1e5_m_per_s": 3.11, "resistivity_times_mean_free_path_1e-16_ohm_m2": 18.3, "lowest_plasma_frequency_eV": 2.95, "highest_plasma_frequency_eV": 3.06, "resistivity_times_mean_free_path_along_best_axis_1e-16_ohm_m2": 18.2, "resistivity_times_mean_free_path_along_worst_axis_1e-16_ohm_m2": 18.3}, "ground_state": {"method": "r²SCAN", "program": "dft", "energy_above_hull_meV_per_atom": 44, "magnetic_order": "none"}, "notes_on_the_results": {"notes": ["The plasma frequency is 2.95 eV in the ab plane and 3.06 along c, with a root mean square of 2.99. On their own k-mesh, these sums have 0.78 states per eV and atom at the Fermi level.", "The resistivity times λ is 18.3 × 10⁻¹⁶ Ω m² in the ab plane and 18.2 along c, with a harmonic mean of 18.3."]}, "run_times": {"this_property": ["r²SCAN single point with band energies, 2 runs (6 atoms, 7×7×7 k-mesh): 12 s (bands at 150 k-points) and 13 s (bands at 75 k-points) on 4 vCPUs (AMD EPYC).", "r²SCAN single point with band energies, 3 runs (6 atoms, 7×7×7 k-mesh): from 6 s (bands at 405 k-points) to 11 s (bands at 320 k-points) on 16 vCPUs (AMD EPYC), summing to 27 s.", "BoltzTraP2, band interpolation and Boltzmann transport, 3 runs (6 atoms): from 4 s (5 bands, 75 irreducible k-points) to 5 s (5 bands, 405 irreducible k-points) on 4 vCPUs (AMD EPYC), summing to 13 s.", "Together these used 9.7 vCPU-minutes."]}}